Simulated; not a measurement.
{"formula": "BaAu10In2", "space_group": "Fmmm", "property": "orbital make-up of the electronic states", "method": {"name": "r²SCAN, with Löwdin's projections of the states", "program": "our DFT code", "known_error": "In our tests on 61 crystals, our DFT code and VASP agreed within 0.05 eV on a centre and 1 point on a share nine times in ten, but another choice of orbitals often changes a share by 10 to 60% of itself, and typically moves a centre by 0.1 eV, or by 0.3 for an early metal's d and 0.7 for a metal's p."}, "notes": ["Our DFT code projects the states on free atoms' orbitals, made orthogonal by Löwdin's method, and our own script averages over energy, so counts and shares are approximate.", "A shell's centre is the mean energy of the middle 80% of its filled states, over all its element's atoms, and its marks are the means around their 10% and 90% points. Its count includes its share of the bonds, so a formally empty shell has one too.", "Energies are from the Fermi level, and states are counted down to −12 eV, or −17 for Ba 5p, In 5s and In 5p. A shell may have gaps between its marks, so its centre is a mean and needn't be a level. Weight in a distant band can pull a mark far out, and the centre too.", "Densities of states are of both spins, and are converged to about 5%, except beside narrow peaks and in dips. Those at the Fermi level are averaged over about 0.1 eV, so beside a steep edge they take in its tail.", "The empty d shell of Ba is projected on for the shares, and not for the counts.", "The d shell of Ba is wide enough to take in part of the neighbours' states, so its weight at the Fermi level can be too high.", "These states are calculated without spin–orbit coupling, which would split Au 5d, Ba 5p and In 5p."], "caution": "Some of these results are doubtful; see the notes after them.", "values": {"filled_shells": {"Ba 5p": {"electrons_per_atom": 6.0, "centre_eV": -13.62, "lower_mark_eV": -13.7, "upper_mark_eV": -12.8}, "Au 5d": {"electrons_per_atom": 9.7, "centre_eV": -4.41, "lower_mark_eV": -6.1, "upper_mark_eV": -2.8}, "In 5s": {"electrons_per_atom": 1.2, "centre_eV": -6.67, "lower_mark_eV": -9.4, "upper_mark_eV": -1.3}, "In 5p": {"electrons_per_atom": 2.5, "centre_eV": -4.14, "lower_mark_eV": -7.9, "upper_mark_eV": -0.8}}, "states_at_the_fermi_level_per_eV_per_atom": 0.25, "mean_states_per_eV_per_atom_in_ranges_from_the_fermi_level": {"−1.5 to 0 eV": 0.26, "−0.3 to 0 eV": 0.22, "0 to 0.3 eV": 0.27, "0 to 1.5 eV": 0.34}, "shares_at_the_fermi_level_percent": {"Au 5d": 18, "In 5p": 16, "In 5s": 9, "Ba 5d": 7, "the rest": 50}, "states_at_the_fermi_level_per_eV_per_atom_of_its_element": {"Ba 5d": 0.24, "Au 5d": 0.059, "In 5s": 0.15, "In 5p": 0.25}}, "structure": {"cell": {"a": 5.763, "b": 12.529, "c": 14.835}, "sites": [["Ba", "4a", 0, 0, 0], ["Au", "8e", 0.25, 0.25, 0], ["Au", "16m", 0, 0.1105, 0.3898], ["Au", "16m", 0, 0.1762, 0.1701], ["In", "8d", 0.25, 0, 0.25]], "relaxed_in": "r²SCAN", "starting_structure": "a guess, made by putting other elements into a known structure and scaling its cell"}, "ground_state": {"method": "r²SCAN", "program": "our DFT code", "energy_above_hull_meV_per_atom": 60, "magnetic_order": "none"}, "notes_on_the_results": {"notes": ["Within 1.5 eV of the Fermi level the density of states, per eV and atom and averaged over about 0.1 eV, is highest (0.39) at +0.90 eV. Within 1.5 eV of the Fermi level it is lowest (0.20) at −0.25 eV.", "The rest of the states lies in shells that aren't named, such as most elements' outer s, or in no orbital, as between the atoms. At the Fermi level it is so large that the named shells are a poor description. Most metals' empty p shells aren't projected on, so their neighbours' counts and shares take in part of that weight."]}, "run_times": {"this_property": ["Our DFT code, r²SCAN single point with density of states, 2 runs (13 atoms, 7×7×7 k-mesh, 13×13×13 k-mesh for the density of states): 1.7 to 2.1 min each on 16 vCPUs (Intel Xeon).", "Of these, the runs added for the analysis of the shells (methods run: r²SCAN) used 27 vCPU-minutes.", "Of these, the runs added for the analysis of the Fermi level (methods run: r²SCAN) used 33 vCPU-minutes.", "A calculation may also rest on runs that weren't added for it."]}}